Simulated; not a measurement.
{"material": "Pnma Na₂S₅(110) on Pbam Ca₂SnO₄(010)", "family": "junctions of semiconductors and insulators", "design": {"substrate": "Ca2SnO4", "film": "Na2S5", "fit": 1}, "method": "One abrupt interface between two stoichiometric slabs in vacuum, at 0 K, with the film strained to the substrate. Indices are on the axes of each space group's standard setting. Each crystal was relaxed beforehand in r²SCAN+rVV10 in VASP. The learned potential PET-MAD ranked its faces and endings, and with D3 chose the arrangement, and but for magnetic metals and some other magnets set the film's thinning and inner displacements and each slab's far face, which DFT holds as they are. r²SCAN+rVV10 in our DFT code (PAW, 480 eV, dipole correction) relaxed up to 6 Å on each side of the interface, and the same atoms of each slab alone, for up to three pairs of endings. The values are those of the pair with the highest work of separation less the cost of its two cuts, which is the potential's less what the bare slabs gain in DFT. Band edges are those of the unstrained bulk crystals in HSE06, plus any spin–orbit shift from r²SCAN in VASP, lined up by the atoms' potentials in each slab's middle, and followed to the interface along any field there.", "check_against_measurements": {"summary": "The valence offsets were compared with published measurements on 103 pairs, whatever face was measured, and the conduction offsets on 40, many of them derived from measured gaps. They were 0.91 and 0.93 eV off (root mean square). Half of the valence offsets were within 0.38 eV, but 19 missed by over 1 eV, and the worst by 3.9 eV. Sorted afterwards, those with a face that is said to be made neutral by a partly filled plane, or with a warning of a field, did no better than predicting no change, and those with a gap of over 6 eV were about 1.2 eV off. The work and the dipole are unchecked. About a fifth of the library was added after this comparison: most of its magnets, ordered alloys and semimetals, every crystal of over 24 atoms, and those with Pr, Nd or a noble gas.", "properties": {"valence offset": {"bar": "missed, with a mean error in a change of 0.92 eV, against a bar of 0.35 and 1.76 for predicting no change", "least_change_taken_as_resolved": "0.95 eV"}, "conduction offset": {"bar": "missed, with a mean error in a change of 0.70 eV, against a bar of 0.35 and 1.42 for predicting no change", "least_change_taken_as_resolved": "0.95 eV"}}}, "warnings": ["Only those faces of Na₂S₅ that have small cells were tried, so it may have one of lower energy.", "Nothing tests how far the two crystals would react in time, or whether this interface could be grown. Other faces, endings or oxygen contents can give very different values."], "caution": "Some of these results are doubtful; see the notes after them.", "substrate": {"formula": "Ca2SnO4", "space_group": "Pbam", "lattice_lengths_A": [5.748, 9.68, 3.268], "face": "(010)", "cells_in_the_ending": 1, "outer_planes_before_relaxing": "CaO, O at 1.4 Å, Sn at 1.9 Å, O at 2.3 Å", "on_the_relaxed_bare_face": "each element's outermost atom lies at a depth of 0.0 Å for O, 0.2 Å for Ca and 1.7 Å for Sn", "hse06_gap_eV": 4.47, "r2scan_rvv10_gap_without_spin_orbit_coupling_eV": 3.46, "spin_orbit_coupling_included": true, "bare_ionisation_energy_eV": 6.01, "bare_electron_affinity_eV": 1.53}, "film": {"formula": "Na2S5", "space_group": "Pnma", "lattice_lengths_A": [7.573, 14.385, 5.74], "face": "(110)", "cells_in_the_ending": 1, "outer_planes_before_relaxing": "NaS, S at 0.9 Å, S₃ at 1.5 Å, Na₂ at 2.2 Å (the cut goes through a plane of NaS₂, and leaves it partly filled, with NaS)", "on_the_relaxed_bare_face": "each element's outermost atom lies at a depth of 0.0 Å for S and 0.3 Å for Na", "note": "The lattice lengths are the unstrained crystal's, and the bare levels the strained film's.", "hse06_gap_eV": 2.78, "r2scan_rvv10_gap_without_spin_orbit_coupling_eV": 1.96, "spin_orbit_coupling_included": false, "bare_ionisation_energy_eV": 5.09, "bare_electron_affinity_eV": 2.31}, "fit": "1 cell of Na₂S₅(110) on 5 of Ca₂SnO₄(010), with [001] along [100], in 93.9 Å² and 224 atoms; the film is strained by +0.5% and +0.1% in the plane and −0.1% along its normal", "values": {"valence_offset_eV": 1.14, "conduction_offset_eV": -0.55, "work_of_separation_J_per_m2": 0.62, "shortest_distance_across_A": 2.21, "interface_dipole_eV": 0.23, "alignment": "straddling (type I), with the lower conduction edge in Na₂S₅ and the higher valence edge in Na₂S₅"}, "standard_errors": {}, "definitions": {"valence_offset_eV": "The film's valence edge less the substrate's.", "conduction_offset_eV": "The film's conduction edge less the substrate's.", "work_of_separation_J_per_m2": "The energy to part the interface into two relaxed slabs, with the film still strained.", "shortest_distance_across_A": "The shortest distance between an atom of the substrate and one of the film.", "interface_dipole_eV": "How far joining raises the film's levels against the substrate's, from where a common vacuum level puts them."}, "search": ["the learned potential PET-MAD, with D3's dispersion, relaxed 48 placings of 3 pairs of endings, and has a work of separation of 0.69 J/m² for this one", "Ca₂SnO₄ ends, before relaxing and in one cell of its face, in CaO, O at 1.4 Å, Sn at 1.9 Å, O at 2.3 Å", "Na₂S₅ ends, before relaxing and in one cell of its face, in NaS, S at 0.9 Å, S₃ at 1.5 Å, Na₂ at 2.2 Å (the cut goes through a plane of NaS₂, and leaves it partly filled, with NaS)"], "other_endings": ["in the same DFT with Ca₂SnO₄ ending in O, Sn at 0.5 Å, O at 1.0 Å, CaO at 2.3 Å, which ranks 0.03 J/m² behind: valence offset +1.67 eV, conduction offset −0.02 eV, dipole −1.14 eV and work of separation 0.58 J/m², with a bare ionisation energy of 7.91 eV for Ca₂SnO₄ and Na–O nearest across (its joined cell's furthest atom, of S, moved 0.98 Å)", "in the same DFT with Ca₂SnO₄ ending in CaO, CaO at 1.3 Å, O at 2.6 Å, which ranks 0.07 J/m² behind: valence offset +0.95 eV, conduction offset −0.74 eV, dipole +0.00 eV and work of separation 0.55 J/m², with a bare ionisation energy of 6.04 eV for Ca₂SnO₄ and Na–O nearest across (its joined cell's furthest atom, of Na, moved 1.23 Å; less sure, for a rearranged joined cell)"], "bonding": "shortest distance across 2.21 Å (Na–O, the film's atom first); contacts within 1.17 times their covalent radii and 0.7 Å of both atoms' shortest: Na–O 5.3 per nm² at 2.21–2.67 Å, S–Ca 5.3 per nm² at 2.75–2.99 Å, Na–Ca 1.1 per nm² at 2.98 Å", "structure": {"cell_A": [[0.0, 5.748, 0.0], [-16.34, 0.0, 0.0], [0.0, 0.0, 53.76]], "symbols": "O Ca O Sn O Ca O O Ca O Sn O Ca O O Ca O Sn O Ca O O Ca O Sn O Ca O O Ca O Sn O Ca O O Ca O Sn O Ca O O Ca O Sn O Ca O O Ca O Sn O Ca O O Ca O Sn O Ca O O Ca O Sn O Ca O O Ca O Sn O Ca O O Ca O Sn O Ca O O Ca O Sn O Ca O O Ca O Sn O Ca O O Ca O Sn O Ca O O Ca O Sn O Ca O O Ca O Sn O Ca O O Ca O Sn O Ca O O Ca O Sn O Ca O O Ca O Sn O Ca O S Na S S S S Na Na S S S S S Na Na S S S S S Na Na S S S S S Na Na S S S S S Na Na S S S S S Na Na S S S S S Na Na S S S S S Na Na S S S S S Na Na S S S S S Na Na S S S S S Na Na S S S S Na S", "substrate_atoms": 140, "positions_from_the_learned_potential_A": [[-11.44, 3.88, 6.8], [-13.07, 5.24, 7.04], [-13.07, 1.51, 8.11], [-11.44, 2.85, 8.54], [-13.07, 4.14, 9.12], [-13.07, 0.41, 10.36], [-11.44, 2.08, 10.42], [-11.44, 4.96, 11.54], [-13.07, 3.28, 11.63], [-13.07, 1.31, 12.92], [-11.44, 0.0, 13.39], [-13.07, 4.44, 13.87], [-13.07, 2.47, 15.15], [-11.44, 0.79, 15.26], [-11.44, 3.66, 16.36], [-13.07, 5.35, 16.47], [-13.07, 1.57, 17.76], [-11.44, 2.87, 18.23], [-13.07, 4.18, 18.71], [-13.09, 0.43, 20.0], [-11.44, 2.1, 20.09], [-11.43, 4.99, 21.18], [-13.08, 3.32, 21.25], [-13.07, 1.34, 22.51], [-11.46, 0.08, 23.04], [-13.02, 4.47, 23.49], [-13.1, 2.52, 24.58], [-11.45, 1.03, 24.87], [-8.17, 3.88, 6.8], [-9.81, 5.24, 7.04], [-9.8, 1.51, 8.11], [-8.17, 2.85, 8.54], [-9.8, 4.14, 9.12], [-9.8, 0.41, 10.36], [-8.17, 2.08, 10.42], [-8.17, 4.96, 11.54], [-9.8, 3.28, 11.63], [-9.8, 1.31, 12.92], [-8.17, 0.0, 13.39], [-9.8, 4.44, 13.87], [-9.8, 2.47, 15.15], [-8.17, 0.79, 15.26], [-8.17, 3.66, 16.36], [-9.8, 5.35, 16.47], [-9.8, 1.57, 17.76], [-8.17, 2.87, 18.23], [-9.8, 4.18, 18.71], [-9.81, 0.43, 19.97], [-8.18, 2.09, 20.09], [-8.21, 4.96, 21.18], [-9.82, 3.31, 21.23], [-9.82, 1.33, 22.5], [-8.15, 5.74, 23.04], [-9.84, 4.51, 23.59], [-9.8, 2.49, 24.54], [-8.25, 0.99, 24.81], [-4.9, 3.88, 6.8], [-6.54, 5.24, 7.04], [-6.54, 1.51, 8.11], [-4.9, 2.85, 8.54], [-6.54, 4.14, 9.12], [-6.53, 0.41, 10.36], [-4.9, 2.08, 10.42], [-4.9, 4.96, 11.54], [-6.54, 3.28, 11.63], [-6.54, 1.31, 12.92], [-4.9, 0.0, 13.39], [-6.54, 4.44, 13.87], [-6.54, 2.47, 15.15], [-4.9, 0.79, 15.26], [-4.9, 3.66, 16.36], [-6.54, 5.35, 16.47], [-6.54, 1.57, 17.76], [-4.9, 2.87, 18.23], [-6.54, 4.18, 18.71], [-6.53, 0.41, 20.01], [-4.9, 2.08, 20.09], [-4.89, 4.93, 21.18], [-6.54, 3.28, 21.26], [-6.55, 1.24, 22.47], [-4.88, 5.66, 23.07], [-6.58, 4.35, 23.43], [-6.54, 2.31, 24.59], [-4.93, 0.88, 24.78], [-1.64, 3.88, 6.8], [-3.27, 5.24, 7.04], [-3.27, 1.51, 8.11], [-1.63, 2.85, 8.54], [-3.27, 4.14, 9.12], [-3.27, 0.41, 10.36], [-1.63, 2.08, 10.42], [-1.64, 4.96, 11.54], [-3.27, 3.28, 11.63], [-3.27, 1.31, 12.92], [-1.63, 0.0, 13.39], [-3.27, 4.44, 13.87], [-3.27, 2.47, 15.15], [-1.63, 0.79, 15.26], [-1.63, 3.66, 16.36], [-3.27, 5.35, 16.47], [-3.27, 1.57, 17.76], [-1.63, 2.87, 18.23], [-3.27, 4.18, 18.71], [-3.25, 0.4, 20.03], [-1.62, 2.09, 20.1], [-1.61, 4.95, 21.25], [-3.25, 3.26, 21.31], [-3.26, 1.23, 22.52], [-1.63, 5.72, 23.15], [-3.25, 4.33, 23.52], [-3.35, 2.34, 24.71], [-1.65, 1.03, 24.87], [-14.71, 3.88, 6.8], [-0.0, 5.24, 7.04], [-0.0, 1.51, 8.11], [-14.71, 2.85, 8.54], [-0.0, 4.14, 9.12], [-16.34, 0.41, 10.36], [-14.71, 2.08, 10.42], [-14.71, 4.96, 11.54], [0.0, 3.28, 11.63], [0.0, 1.31, 12.92], [-14.71, 0.0, 13.39], [0.0, 4.44, 13.87], [0.0, 2.47, 15.15], [-14.71, 0.79, 15.26], [-14.71, 3.66, 16.36], [0.0, 5.35, 16.47], [0.0, 1.57, 17.76], [-14.71, 2.87, 18.23], [0.0, 4.18, 18.71], [-0.0, 0.4, 20.02], [-14.71, 2.1, 20.1], [-14.7, 4.97, 21.24], [-16.34, 3.27, 21.36], [-16.32, 1.27, 22.6], [-14.72, 5.74, 23.13], [-16.32, 4.37, 23.57], [-16.29, 2.37, 24.86], [-14.6, 0.95, 24.89], [-8.23, 1.02, 46.96], [-6.54, 4.5, 46.63], [-9.12, 5.14, 46.06], [-6.93, 1.91, 45.59], [-1.4, 1.12, 45.51], [-5.05, 0.96, 45.61], [-3.16, 3.09, 44.61], [-11.37, 0.19, 44.6], [-1.35, 5.31, 44.21], [-5.17, 5.13, 44.27], [-15.78, 4.44, 44.22], [-9.73, 2.43, 43.63], [-13.64, 1.21, 43.52], [-7.93, 4.77, 43.46], [-0.05, 1.91, 42.95], [-10.7, 4.01, 42.72], [-14.6, 5.32, 42.74], [-8.56, 1.51, 42.18], [-2.8, 2.11, 42.08], [-6.7, 2.45, 42.09], [-4.84, 0.22, 41.47], [-13.07, 3.1, 41.46], [-2.99, 3.74, 40.84], [-6.87, 4.06, 40.81], [-1.15, 4.71, 40.77], [-11.47, 0.86, 40.3], [-15.38, 2.18, 40.18], [-9.6, 4.34, 40.16], [-1.82, 1.45, 39.45], [-12.44, 5.03, 39.41], [-16.31, 3.81, 39.32], [-10.31, 1.84, 38.87], [-4.6, 1.17, 38.79], [-8.46, 0.93, 38.76], [-6.62, 3.11, 38.13], [-14.79, 0.24, 38.13], [-4.79, 5.29, 37.52], [-8.64, 5.07, 37.47], [-2.93, 4.4, 37.39], [-13.26, 2.43, 36.95], [-0.81, 1.2, 36.84], [-11.42, 4.77, 36.81], [-3.65, 1.9, 36.11], [-14.2, 4.04, 36.08], [-1.79, 5.37, 35.95], [-12.1, 1.52, 35.5], [-6.38, 2.17, 35.46], [-10.25, 2.48, 35.42], [-8.4, 0.24, 34.78], [-0.23, 3.12, 34.79], [-6.54, 3.74, 34.14], [-10.41, 4.06, 34.11], [-4.69, 4.71, 34.07], [-15.02, 0.86, 33.6], [-2.59, 2.18, 33.49], [-13.15, 4.34, 33.46], [-5.36, 1.45, 32.76], [-15.98, 5.03, 32.72], [-3.52, 3.81, 32.63], [-13.86, 1.84, 32.17], [-8.14, 1.17, 32.09], [-12.04, 0.81, 31.99], [-10.29, 3.0, 31.43], [-1.9, 0.2, 31.5], [-8.35, 5.19, 31.0], [-12.2, 5.03, 30.62], [-6.49, 4.34, 30.77], [-0.44, 2.37, 30.11], [-4.22, 1.05, 30.36], [-14.93, 4.67, 30.0], [-7.64, 1.62, 29.13], [-1.28, 4.07, 29.35], [-5.46, 5.51, 29.37], [-15.84, 1.36, 28.56], [-10.55, 1.44, 28.32], [-14.06, 2.36, 28.19], [-12.97, 0.22, 26.49], [-3.81, 3.33, 29.01], [-10.46, 3.24, 27.37], [-14.51, 3.79, 26.76], [-8.66, 4.22, 27.99], [-5.71, 2.75, 27.16], [-9.8, 5.68, 25.97], [-7.02, 4.28, 26.72]], "relaxed_positions_A": [[-11.44, 3.88, 6.8], [-13.07, 5.24, 7.04], [-13.07, 1.51, 8.11], [-11.44, 2.85, 8.54], [-13.07, 4.14, 9.12], [-13.07, 0.41, 10.36], [-11.44, 2.08, 10.42], [-11.44, 4.96, 11.54], [-13.07, 3.28, 11.63], [-13.07, 1.31, 12.92], [-11.44, 0.0, 13.39], [-13.07, 4.44, 13.87], [-13.07, 2.47, 15.15], [-11.44, 0.79, 15.26], [-11.44, 3.66, 16.36], [-13.07, 5.35, 16.47], [-13.07, 1.57, 17.76], [-11.44, 2.87, 18.23], [-13.07, 4.18, 18.71], [-13.09, 0.42, 20.0], [-11.44, 2.1, 20.09], [-11.43, 4.99, 21.2], [-13.07, 3.32, 21.24], [-13.07, 1.34, 22.52], [-11.46, 0.09, 23.05], [-13.01, 4.48, 23.51], [-13.11, 2.53, 24.58], [-11.46, 1.05, 24.88], [-8.17, 3.88, 6.8], [-9.81, 5.24, 7.04], [-9.8, 1.51, 8.11], [-8.17, 2.85, 8.54], [-9.8, 4.14, 9.12], [-9.8, 0.41, 10.36], [-8.17, 2.08, 10.42], [-8.17, 4.96, 11.54], [-9.8, 3.28, 11.63], [-9.8, 1.31, 12.92], [-8.17, 0.0, 13.39], [-9.8, 4.44, 13.87], [-9.8, 2.47, 15.15], [-8.17, 0.79, 15.26], [-8.17, 3.66, 16.36], [-9.8, 5.35, 16.47], [-9.8, 1.57, 17.76], [-8.17, 2.87, 18.23], [-9.8, 4.18, 18.71], [-9.81, 0.42, 19.98], [-8.18, 2.09, 20.09], [-8.21, 4.96, 21.19], [-9.82, 3.31, 21.21], [-9.83, 1.34, 22.5], [-8.15, 5.75, 23.06], [-9.84, 4.53, 23.61], [-9.8, 2.5, 24.52], [-8.26, 1.0, 24.82], [-4.9, 3.88, 6.8], [-6.54, 5.24, 7.04], [-6.54, 1.51, 8.11], [-4.9, 2.85, 8.54], [-6.54, 4.14, 9.12], [-6.53, 0.41, 10.36], [-4.9, 2.08, 10.42], [-4.9, 4.96, 11.54], [-6.54, 3.28, 11.63], [-6.54, 1.31, 12.92], [-4.9, 0.0, 13.39], [-6.54, 4.44, 13.87], [-6.54, 2.47, 15.15], [-4.9, 0.79, 15.26], [-4.9, 3.66, 16.36], [-6.54, 5.35, 16.47], [-6.54, 1.57, 17.76], [-4.9, 2.87, 18.23], [-6.54, 4.18, 18.71], [-6.53, 0.4, 20.01], [-4.9, 2.08, 20.09], [-4.9, 4.92, 21.2], [-6.54, 3.27, 21.26], [-6.56, 1.24, 22.49], [-4.88, 5.66, 23.08], [-6.58, 4.35, 23.46], [-6.53, 2.31, 24.61], [-4.92, 0.88, 24.8], [-1.64, 3.88, 6.8], [-3.27, 5.24, 7.04], [-3.27, 1.51, 8.11], [-1.63, 2.85, 8.54], [-3.27, 4.14, 9.12], [-3.27, 0.41, 10.36], [-1.63, 2.08, 10.42], [-1.64, 4.96, 11.54], [-3.27, 3.28, 11.63], [-3.27, 1.31, 12.92], [-1.63, 0.0, 13.39], [-3.27, 4.44, 13.87], [-3.27, 2.47, 15.15], [-1.63, 0.79, 15.26], [-1.63, 3.66, 16.36], [-3.27, 5.35, 16.47], [-3.27, 1.57, 17.76], [-1.63, 2.87, 18.23], [-3.27, 4.18, 18.71], [-3.25, 0.39, 20.04], [-1.62, 2.09, 20.1], [-1.61, 4.95, 21.26], [-3.25, 3.25, 21.3], [-3.26, 1.23, 22.53], [-1.63, 5.72, 23.15], [-3.25, 4.33, 23.53], [-3.33, 2.32, 24.7], [-1.63, 1.02, 24.87], [-14.71, 3.88, 6.8], [-0.0, 5.24, 7.04], [-0.0, 1.51, 8.11], [-14.71, 2.85, 8.54], [-0.0, 4.14, 9.12], [-16.34, 0.41, 10.36], [-14.71, 2.08, 10.42], [-14.71, 4.96, 11.54], [0.0, 3.28, 11.63], [0.0, 1.31, 12.92], [-14.71, 0.0, 13.39], [0.0, 4.44, 13.87], [0.0, 2.47, 15.15], [-14.71, 0.79, 15.26], [-14.71, 3.66, 16.36], [0.0, 5.35, 16.47], [0.0, 1.57, 17.76], [-14.71, 2.87, 18.23], [0.0, 4.18, 18.71], [-0.0, 0.4, 20.03], [-14.71, 2.1, 20.1], [-14.7, 4.97, 21.24], [-16.34, 3.27, 21.34], [-16.31, 1.27, 22.59], [-14.72, 5.74, 23.12], [-16.31, 4.37, 23.57], [-16.29, 2.37, 24.82], [-14.6, 0.95, 24.89], [-8.19, 1.03, 46.99], [-6.5, 4.51, 46.66], [-9.07, 5.15, 46.09], [-6.89, 1.91, 45.62], [-1.36, 1.12, 45.54], [-5.0, 0.96, 45.63], [-3.12, 3.09, 44.64], [-11.32, 0.19, 44.63], [-1.31, 5.32, 44.24], [-5.13, 5.13, 44.3], [-15.74, 4.45, 44.25], [-9.69, 2.44, 43.66], [-13.6, 1.22, 43.55], [-7.88, 4.77, 43.49], [-0.01, 1.91, 42.98], [-10.66, 4.01, 42.75], [-14.56, 5.32, 42.77], [-8.51, 1.52, 42.21], [-2.75, 2.12, 42.11], [-6.66, 2.45, 42.12], [-4.8, 0.22, 41.5], [-13.03, 3.11, 41.48], [-2.95, 3.74, 40.87], [-6.83, 4.07, 40.84], [-1.1, 4.71, 40.8], [-11.43, 0.86, 40.33], [-15.34, 2.18, 40.21], [-9.56, 4.34, 40.19], [-1.77, 1.46, 39.48], [-12.4, 5.03, 39.44], [-16.27, 3.81, 39.35], [-10.27, 1.84, 38.9], [-4.55, 1.17, 38.82], [-8.41, 0.93, 38.78], [-6.58, 3.12, 38.16], [-14.75, 0.24, 38.16], [-4.75, 5.3, 37.55], [-8.59, 5.08, 37.5], [-2.88, 4.4, 37.42], [-13.22, 2.43, 36.98], [-0.76, 1.2, 36.87], [-11.38, 4.78, 36.84], [-3.6, 1.9, 36.14], [-14.16, 4.05, 36.11], [-1.74, 5.38, 35.98], [-12.06, 1.52, 35.53], [-6.34, 2.17, 35.49], [-10.21, 2.48, 35.45], [-8.35, 0.24, 34.81], [-0.19, 3.13, 34.81], [-6.5, 3.74, 34.17], [-10.37, 4.07, 34.14], [-4.65, 4.71, 34.1], [-14.97, 0.86, 33.63], [-2.55, 2.18, 33.52], [-13.11, 4.34, 33.49], [-5.32, 1.46, 32.79], [-15.94, 5.03, 32.74], [-3.48, 3.81, 32.65], [-13.82, 1.84, 32.2], [-8.1, 1.17, 32.12], [-12.02, 0.8, 32.03], [-10.3, 2.99, 31.42], [-1.85, 0.21, 31.54], [-8.33, 5.22, 31.0], [-12.19, 5.03, 30.64], [-6.47, 4.36, 30.76], [-0.41, 2.38, 30.18], [-4.17, 1.06, 30.38], [-14.91, 4.69, 30.01], [-7.67, 1.67, 29.17], [-1.29, 4.08, 29.42], [-5.46, 5.57, 29.37], [-15.86, 1.35, 28.61], [-10.58, 1.48, 28.42], [-14.08, 2.34, 28.19], [-13.02, 0.2, 26.45], [-3.82, 3.36, 29.02], [-10.42, 3.22, 27.36], [-14.56, 3.79, 26.77], [-8.68, 4.26, 28.01], [-5.78, 2.72, 27.22], [-9.82, 5.71, 26.0], [-7.03, 4.29, 26.77]], "largest_force_eV_per_A": 0.067}, "notes_on_the_results": {"warnings": ["Na₂S₅'s bare levels, and so the dipole, are those of its partly filled plane, and may be far from a real surface's. So may the line-up, where the crystals hardly bond.", "The joined cell has rearranged, moving an atom of Na in Na₂S₅ by 2.0 Å, and another search could end elsewhere."]}, "run_times": ["structure search with the learned potential PET-MAD and D3 (224 atoms): 880 s on 16 vCPUs (AMD EPYC).", "r²SCAN+rVV10 potentials and edges of a bulk crystal in our DFT code, 2 runs (14 to 28 atoms): 12 to 17 s each on 16 vCPUs (AMD EPYC, Intel Xeon).", "HSE06 band edges of a bulk crystal in our DFT code (14 atoms): 13 s on 16 vCPUs (AMD EPYC).", "HSE06 band edges of a bulk crystal in our DFT code (28 atoms): 9 s on 60 vCPUs (AMD EPYC).", "r²SCAN+rVV10 relaxation of a slab in our DFT code, 7 runs (84 to 224 atoms): 179 to 2,445 s each on 16 vCPUs (AMD EPYC, Intel Xeon).", "r²SCAN+rVV10 single point of a slab in our DFT code, 7 runs (84 to 224 atoms): 46 to 784 s each on 16 vCPUs (AMD EPYC, Intel Xeon)."]}